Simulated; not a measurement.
{"formula": "CaSi2O5", "space_group": "C2/c", "property": "phonon spectrum", "method": {"name": "harmonic phonons by finite displacements in r²SCAN", "program": "The DFT code for the forces and phonopy 4.13 for the interpolation, with our own scripts for the force constants and sums", "known_error": "In our tests of r²SCAN on insulators without moments, the highest optical frequency at Γ, without any longitudinal shift, was typically 1.3% from the measured one (91 crystals) and the entropy at 298 K 1.2% (62), with nine in ten within about 6 and 4%, but one soft polar mode was 30% too low."}, "notes": ["The force constants are from frozen waves at 6 distinct wavevectors, on a superlattice that is at least 10 Å across.", "The LO–TO splitting is from Born charges and ε∞ found by perturbation theory with r²SCAN.", "The optical frequencies at Γ are without the shift of the longitudinal modes.", "The sums over the modes are given whether or not the crystal survives to each temperature, and leave out anharmonicity and thermal expansion.", "An instability between the calculated wavevectors could be missed, as could a weak one to a uniform strain.", "The Debye temperature is that of a Debye spectrum with the same mean frequency, and can lie far from the usual one, which rests on the sound waves.", "The dispersion's lines are in the reciprocal axes of the conventional cell, and run from Γ up to the wave that doubles the primitive cell. A point with * is interpolated, which is least sure for the lowest branches, and can make a real mode imaginary. At ζ = 0 the longitudinal modes have their shift for that direction.", "Wavevectors q are in the reciprocal axes of the conventional cell. After ≡ comes the shortest equivalent one.", "The remaining notes are on the crystal's structure and ground state.", "The gap in r²SCAN is typically 20 to 30% too narrow, by our tests."], "structure": {"cell": {"a": 6.355, "b": 8.393, "c": 6.561, "beta": 113.35}, "sites": [["Ca", "4e", 0, 0.3286, 0.25], ["Si", "4a", 0, 0, 0], ["Si", "4e", 0, 0.6858, 0.25], ["O", "4e", 0, 0.0593, 0.25], ["O", "8f", 0.0958, 0.2003, 0.6037], ["O", "8f", 0.1977, 0.4332, 0.9129]], "relaxed_in": "r²SCAN", "starting_structure": "a guess, made by putting other elements into another crystal's structure, and relaxing or resizing it with learned potentials"}, "values": {"has_imaginary_modes": false, "highest_frequency_cm-1": 1073, "optical_frequencies_at_gamma_cm-1": [115, 161, 169, 197, 258, 259, 273, 280, 300, 311, 321, 353, 355, 359, 360, 378, 399, 415, 431, 446, 446, 449, 456, 463, 466, 510, 542, 545, 555, 570, 580, 612, 622, 642, 732, 764, 856, 887, 908, 911, 912, 921, 944, 948, 1025], "highest_longitudinal_frequency_at_gamma_cm-1": 1052, "frequencies_at_zone_boundary_cm-1": {"q = (1/2, 1/2, 0)": [98, 147, 152, 192, 196, 208, 214, 230, 250, 270, 288, 298, 302, 310, 319, 347, 352, 372, 375, 386, 405, 411, 435, 449, 464, 470, 470, 482, 516, 528, 548, 583, 592, 605, 608, 625, 667, 762, 777, 860, 890, 896, 901, 938, 949, 965, 984, 1050], "q = (0, 0, 1/2)": [105, 105, 137, 137, 206, 206, 220, 220, 288, 288, 301, 301, 316, 316, 329, 329, 359, 359, 392, 392, 406, 406, 432, 432, 462, 462, 500, 500, 542, 542, 563, 563, 598, 598, 621, 621, 636, 636, 835, 835, 895, 895, 924, 924, 936, 936, 1049, 1049], "q = (1, 0, 0) ≡ (0, 1, 0)": [106, 128, 157, 197, 203, 215, 224, 246, 274, 276, 286, 323, 326, 340, 351, 354, 360, 362, 368, 374, 385, 401, 428, 452, 464, 467, 469, 492, 493, 510, 558, 567, 582, 583, 616, 641, 686, 752, 758, 858, 882, 884, 902, 927, 966, 980, 1005, 1045], "q = (1/2, 1/2, 1/2)": [106, 156, 175, 176, 198, 206, 227, 246, 254, 266, 271, 292, 316, 317, 333, 344, 362, 367, 373, 387, 388, 423, 446, 451, 469, 473, 478, 506, 524, 536, 539, 567, 579, 591, 624, 637, 657, 663, 815, 856, 893, 896, 903, 923, 944, 952, 1003, 1073], "q = (1, 0, 1/2) ≡ (0, 1, 1/2)": [142, 142, 197, 197, 203, 203, 243, 243, 256, 256, 307, 307, 324, 324, 345, 345, 367, 367, 381, 381, 392, 392, 449, 449, 465, 465, 488, 488, 508, 508, 567, 567, 607, 607, 625, 625, 649, 649, 818, 818, 894, 894, 906, 906, 964, 964, 1042, 1042]}, "dispersion_cm-1": {"(ζ, 0, 0)": {"ζ = 0": [0, 0, 0, 115, 161, 174, 197, 258, 265, 273, 280, 307, 311, 321, 353, 355, 360, 365, 399, 413, 415, 436, 445, 449, 453, 456, 466, 493, 542, 545, 555, 570, 580, 595, 622, 642, 664, 732, 764, 861, 887, 908, 911, 921, 944, 945, 1025, 1032], "ζ = 1/2*": [105, 138, 147, 176, 180, 214, 232, 248, 262, 274, 279, 281, 302, 317, 328, 337, 357, 371, 372, 393, 398, 432, 436, 441, 450, 466, 487, 493, 515, 536, 557, 559, 576, 578, 615, 648, 673, 743, 784, 858, 886, 907, 915, 928, 937, 960, 1020, 1025], "ζ = 1": [106, 128, 157, 197, 203, 215, 224, 246, 274, 276, 286, 323, 326, 340, 351, 354, 360, 362, 368, 374, 385, 401, 428, 452, 464, 467, 469, 492, 493, 510, 558, 567, 582, 583, 616, 641, 686, 752, 758, 858, 882, 884, 902, 927, 966, 980, 1005, 1045]}, "(0, ζ, 0)": {"ζ = 0": [0, 0, 0, 115, 161, 169, 197, 258, 259, 273, 280, 300, 313, 321, 353, 355, 359, 378, 394, 399, 415, 431, 445, 446, 452, 463, 466, 493, 510, 542, 553, 570, 580, 593, 612, 642, 685, 764, 770, 856, 887, 911, 912, 915, 921, 948, 1025, 1053], "ζ = 1/2*": [62, 97, 141, 155, 204, 205, 236, 239, 256, 258, 280, 299, 313, 317, 330, 342, 353, 380, 391, 406, 407, 418, 423, 442, 458, 472, 484, 502, 502, 536, 551, 566, 582, 585, 620, 622, 689, 760, 761, 858, 884, 894, 913, 920, 951, 956, 1015, 1050], "ζ = 1": [106, 128, 157, 197, 203, 215, 224, 246, 274, 276, 286, 323, 326, 340, 351, 354, 360, 362, 368, 374, 385, 401, 428, 452, 464, 467, 469, 492, 493, 510, 558, 567, 582, 583, 616, 641, 686, 752, 758, 858, 882, 884, 902, 927, 966, 980, 1005, 1045]}, "(0, 0, ζ)": {"ζ = 0": [0, 0, 0, 115, 161, 184, 197, 258, 265, 273, 280, 300, 311, 321, 353, 355, 360, 368, 379, 399, 415, 436, 445, 447, 449, 456, 466, 487, 542, 545, 555, 570, 580, 597, 613, 622, 642, 732, 764, 887, 895, 908, 911, 921, 934, 944, 1025, 1052], "ζ = 1/4*": [54, 73, 131, 135, 166, 182, 209, 242, 275, 282, 285, 295, 316, 327, 335, 345, 366, 369, 386, 390, 396, 435, 435, 437, 463, 469, 476, 492, 530, 544, 549, 576, 592, 597, 612, 624, 641, 685, 793, 877, 889, 903, 913, 924, 936, 941, 1035, 1053], "ζ = 1/2": [105, 105, 137, 137, 206, 206, 220, 220, 288, 288, 301, 301, 316, 316, 329, 329, 359, 359, 392, 392, 406, 406, 432, 432, 462, 462, 500, 500, 542, 542, 563, 563, 598, 598, 621, 621, 636, 636, 835, 835, 895, 895, 924, 924, 936, 936, 1049, 1049]}}, "density_of_states": {"bin_width_cm-1": 100, "percent_of_modes": [1, 9, 15, 18, 15, 13, 8, 2, 6, 9, 4]}, "mean_frequency_cm-1": 503, "mean_frequency_by_element_cm-1": {"Ca": 245, "Si": 541, "O": 540}, "debye_temperature_of_the_mean_frequency_K": 965, "widest_gap_cm-1": 0, "zero_point_energy_meV_per_atom": 93.6, "vibrational_free_energy_meV_per_atom": {"50 K": 94, "100 K": 93, "200 K": 89, "298 K": 79, "600 K": 18, "1000 K": -115}, "vibrational_entropy_J_per_K_mol_atoms": {"50 K": 0.3, "100 K": 1.9, "200 K": 7.0, "298 K": 12.4, "600 K": 25.7, "1000 K": 37.4}, "isochoric_heat_capacity_J_per_K_mol_atoms": {"50 K": 0.9, "100 K": 4.2, "200 K": 11.2, "298 K": 15.8, "600 K": 21.7, "1000 K": 23.6}, "isochoric_specific_heat_at_298_K_J_per_g_K": 0.717, "mean_on_site_force_constant_N_per_m": {"Ca": 170, "Si": 595, "O": 334}, "rms_displacement_along_one_axis_at_298_K_Å": {"Ca": 0.075, "Si": 0.054, "O": 0.068}, "rms_displacement_along_one_axis_at_0_K_Å": {"Ca": 0.046, "Si": 0.039, "O": 0.051}, "rms_displacement_by_axis_at_298_K_Å": {"Ca": {"a": 0.083, "b": 0.06, "c": 0.092}, "Si": {"a": 0.057, "b": 0.053, "c": 0.053}, "O": {"a": 0.07, "b": 0.064, "c": 0.071}}}, "ground_state": {"method": "r²SCAN", "program": "dft", "energy_above_hull_meV_per_atom": 61, "magnetic_order": "none"}, "notes_on_the_results": {"notes": ["The zone's boundary is listed only where a wave doubles the cell. The softest mode there has 50% of its kinetic energy on Ca, 30% on O and 20% on Si, and moves the atoms mostly along c. Ca moves furthest.", "The spectrum has no gap wider than 6 cm⁻¹.", "The remaining notes are on the crystal's structure and ground state.", "The crystal's relaxation began in space group P-1 with 16 atoms in the primitive cell, and ended within 0.03 Å of the higher symmetry of space group C2/c."]}, "run_times": {"this_property": ["r²SCAN single point, 31 runs (16 atoms, 96 k-points): 12 to 23 s each on 4 vCPUs (AMD EPYC), summing to 9.2 min.", "r²SCAN single point, 90 runs (32 atoms, 48 k-points): 7 to 15 s each on 16 vCPUs (AMD EPYC), summing to 17 min.", "r²SCAN DFPT permittivity and Born charges with their ground state (16 atoms, 72 k-points, further k-points of its own for the field's response): 16 s on 16 vCPUs (AMD EPYC).", "phonopy, phonon spectrum and thermal properties from given force constants (16 atoms): 16 s on 4 vCPUs (Intel Xeon).", "phonopy, phonon density of states from given force constants (16 atoms): 7 s on 4 vCPUs (Intel Xeon).", "phonopy, phonon dispersion from given force constants (16 atoms): 1 s on 4 vCPUs (Intel Xeon).", "Together these used 5.3 vCPU-hours."]}}